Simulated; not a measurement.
{"property": "how strain changes a point defect's energies", "host": "zinc-blende InP", "formula": "InP", "defect": "Pt on a site of In", "symbol": "Pt_In", "method": "Plane-wave PAW DFT, in a supercell of 256 sites with one k-point away from Γ, Gaussian smearing of 0.01 eV and no symmetry, at 0 K and without vibrations, dispersion or spin–orbit coupling. Each charge starts from its own lowest site, structure and spin, which a search of many sites, rebonded shapes and random moves had found in r²SCAN and HSE06, without strain. Other low shapes or spins were tried again here, and any that came lower was taken. HSE06 relaxed the atoms to 0.005 eV/Å without strain, and to 0.01 at each strain of the series. DD-r²SCAN and r²SCAN each moved the atoms again, without strain. Each method has its own lattice and elastic constants, and its cutoff's middle is 390 eV in HSE06, 570 eV in DD-r²SCAN and 570 eV in r²SCAN. DD-r²SCAN is a dielectric-dependent global hybrid on r²SCAN, whose 10.3% of exact exchange is the inverse of r²SCAN's optical permittivity. Each relaxed cell was searched for lower electronic states, with an open shell's net spin held. A strained one starts from the unstrained structure and magnetic order, so another form may come lower under strain. Dipoles come from the stress less the perfect supercell's, averaged over the defect's own symmetry. Charged formation energies have Kumagai and Oba's correction, with r²SCAN's static permittivity and its slope in the strain. Their dipoles take the band edge's own slope, in place of the program's estimated offset.", "known_error": "Against measurements, and as a share of their mean size, HSE06 missed the volumes of 12 dopants in Si, Ge, GaAs and diamond by 20% on average, the pressure shifts of 16 levels in Si, Ge, GaAs and InP by 19%, and the traceless dipoles of 6 defects in Si and diamond by 26%, with every clear sign right. Most of those levels' shifts are largely the band's own. No other host was checked, and so no oxide or nitride.", "definitions": "Strain and stress are positive in tension. The conventional cell's a lies along x and its b in the plane of x and y, and tensors are listed as xx, yy, zz, yz, xz and xy. The elastic dipole is minus the formation energy's slope in the strain, with the atoms' chemical potentials fixed. The relaxation volume is that energy's slope in the pressure, where 1 Å³ is 6.24 meV/GPa. It's the crystal's change of volume at a fixed number of sites. An atom's listed neighbours are only its nearest, and may leave out bonds that are over about a tenth longer. A charged defect's values depend on where its electrons go, and have the Fermi level tied to the valence band's top unless they name the conduction band. Where a strain splits either edge, dipoles and slopes take its mean, while the series takes the highest valence state and the lowest conduction one. Under biaxial strain the crystal is a film on the named plane with a free face, and under uniaxial stress a bar along the named direction with free sides, both by linear elasticity. Slopes are for the printed orientation under each equivalent plane or direction. The series takes at each sign the one that lowers the energy most, as if the defect could turn. Each charge is oriented and turned by itself, so the difference of two charges' printed slopes needn't be a level's.", "notes": ["At the charge +1: Another spin lay close in the search, so the spin is uncertain.", "At the charge 0: Another spin lay close in the search, so the spin is uncertain.", "At the charge -1: Another spin lay close in the search, so the spin is uncertain."], "host_crystal": {"space_group": "F-43m", "a_b_c_Å": {"HSE06": [5.902, 5.902, 5.902], "DD-r²SCAN": [5.892, 5.892, 5.892], "r²SCAN": [5.907, 5.907, 5.907]}, "volume_per_atom_Å3": {"HSE06": 25.7, "DD-r²SCAN": 25.57, "r²SCAN": 25.76}, "bulk_modulus_GPa": {"HSE06": 69, "DD-r²SCAN": 71, "r²SCAN": 68}, "elastic_constants_in_HSE06_GPa": {"C11": 100, "C12": 54, "C44": 47}, "band_gap_eV": {"HSE06": 1.36, "DD-r²SCAN": 1.53, "r²SCAN": 1.03}, "gap_under_pressure_meV_per_GPa": {"HSE06": 88.5, "DD-r²SCAN": 87.6, "r²SCAN": 85.4}, "dipole_to_add_per_unit_charge_for_the_conduction_band_in_HSE06_eV": [6.1, 6.1, 6.1, 0.0, 0.0, 0.0]}, "states": [{"charge": 1, "net_spin_μB": 2, "structure_in_HSE06": {"point_group_within_0.04_Å": "-42m", "in_words": "One Pt has 4 P at 2.35 Å, and lies on a site of In, which in the perfect crystal has 4 neighbours at a mean 2.56 Å. The largest moments, in μB, are 0.58 on Pt, 0.17 on P, 0.17 on P and 0.17 on P.", "nearest_atoms_Å": ["Pt 0.00 0.00 0.00", "P -1.39 -1.28 -1.39", "P 1.39 1.28 -1.39", "P 1.39 -1.28 1.39", "P -1.39 1.28 1.39"]}, "Bader_charges_and_volumes_in_HSE06": "Pt -0.26 e and 25.0 Å³; the perfect host's In +0.99 e and 21.4 Å³; the perfect host's P -0.99 e and 30.0 Å³", "elastic_dipole_eV": {"HSE06": [-3.9, -8.7, -3.9, 0.0, 0.0, 0.0], "DD-r²SCAN": [-4.1, -8.9, -4.1, 0.0, 0.0, 0.0], "r²SCAN": [-4.1, -8.5, -4.1, 0.0, 0.0, 0.0]}, "relaxation_volume_Å3": {"HSE06": -12.8, "DD-r²SCAN": -12.8, "r²SCAN": -13.0}, "relaxation_volume_with_the_Fermi_level_at_the_conduction_band_Å3": {"HSE06": 1.4, "DD-r²SCAN": 1.2, "r²SCAN": 0.7}, "slopes_of_the_formation_energy": {"meV_per_%_of_biaxial_strain": {"(0 0 1), (1 0 0)": {"HSE06": 85, "DD-r²SCAN": 85, "r²SCAN": 82}, "(0 1 0)": {"HSE06": -15, "DD-r²SCAN": -15, "r²SCAN": -12}}, "meV_per_%_of_strain_under_uniaxial_stress": {"[1 1 0], [1 -1 0], [0 1 1], [0 1 -1]": {"HSE06": 42, "DD-r²SCAN": 42, "r²SCAN": 40}, "[1 0 -1], [1 0 1]": {"HSE06": -7, "DD-r²SCAN": -7, "r²SCAN": -6}}}}, {"charge": 0, "net_spin_μB": 3, "structure_in_HSE06": {"point_group_within_0.04_Å": "-43m", "in_words": "One Pt has 4 P at 2.37 Å, and lies on a site of In, which in the perfect crystal has 4 neighbours at a mean 2.56 Å. The largest moments, in μB, are 0.99 on Pt, 0.25 on P, 0.25 on P and 0.25 on P.", "nearest_atoms_Å": ["Pt 0.00 0.00 0.00", "P 1.37 1.37 -1.37", "P 1.37 -1.37 1.37", "P -1.37 1.37 1.37", "P -1.37 -1.37 -1.37"]}, "Bader_charges_and_volumes_in_HSE06": "Pt -0.22 e and 25.3 Å³", "elastic_dipole_eV": {"HSE06": [-5.7, -5.7, -5.7, 0.0, 0.0, 0.0], "DD-r²SCAN": [-5.9, -5.9, -5.9, 0.0, 0.0, 0.0], "r²SCAN": [-5.8, -5.8, -5.8, 0.0, 0.0, 0.0]}, "relaxation_volume_Å3": {"HSE06": -13.3, "DD-r²SCAN": -13.2, "r²SCAN": -13.5}, "slopes_of_the_formation_energy": {"meV_per_%_of_biaxial_strain": {"(0 0 1), (0 1 0), (1 0 0)": {"HSE06": 53, "DD-r²SCAN": 53, "r²SCAN": 52}}, "meV_per_%_of_strain_under_uniaxial_stress": {"[1 1 0], [1 -1 0], [1 0 -1], [0 1 1], [0 1 -1], [1 0 1]": {"HSE06": 26, "DD-r²SCAN": 26, "r²SCAN": 26}}}}, {"charge": -1, "net_spin_μB": 2, "structure_in_HSE06": {"point_group_within_0.04_Å": "mm2", "in_words": "One Pt has 4 P at 2.36 to 2.38 Å, and lies 0.16 Å from a site of In, which in the perfect crystal has 4 neighbours at a mean 2.56 Å. The largest moments, in μB, are 0.76 on Pt, 0.19 on P, 0.19 on P and 0.10 on P.", "nearest_atoms_Å": ["Pt 0.00 0.00 0.00", "P 1.16 1.45 -1.45", "P 1.15 -1.45 1.45", "P -1.48 1.32 1.32", "P -1.48 -1.32 -1.32"]}, "Bader_charges_and_volumes_in_HSE06": "Pt -0.25 e and 25.4 Å³", "elastic_dipole_eV": {"HSE06": [-8.0, -5.1, -5.1, -3.3, 0.0, 0.0], "DD-r²SCAN": [-8.1, -5.3, -5.3, -3.3, 0.0, 0.0], "r²SCAN": [-7.8, -5.1, -5.1, -3.2, 0.0, 0.0]}, "relaxation_volume_Å3": {"HSE06": -14.1, "DD-r²SCAN": -14.0, "r²SCAN": -14.1}, "relaxation_volume_with_the_Fermi_level_at_the_conduction_band_Å3": {"HSE06": -28.3, "DD-r²SCAN": -28.1, "r²SCAN": -27.8}, "slopes_of_the_formation_energy": {"meV_per_%_of_biaxial_strain": {"(0 0 1), (0 1 0)": {"HSE06": 76, "DD-r²SCAN": 77, "r²SCAN": 73}, "(1 0 0)": {"HSE06": 17, "DD-r²SCAN": 17, "r²SCAN": 17}}, "meV_per_%_of_strain_under_uniaxial_stress": {"[1 1 0], [1 -1 0], [1 0 -1], [1 0 1]": {"HSE06": 38, "DD-r²SCAN": 38, "r²SCAN": 36}, "[0 1 1]": {"HSE06": 42, "DD-r²SCAN": 42, "r²SCAN": 41}, "[0 1 -1]": {"HSE06": -25, "DD-r²SCAN": -25, "r²SCAN": -24}}}}], "levels": [{"transition": "(+1/0)", "above_the_valence_band_eV": {"HSE06": 0.28, "DD-r²SCAN": 0.32, "r²SCAN": 0.2}, "growth_of_its_distance_from_the_valence_band_meV_per_GPa": {"HSE06": -3, "DD-r²SCAN": -3, "r²SCAN": -3}, "growth_of_its_distance_from_the_conduction_band_meV_per_GPa": {"HSE06": 92, "DD-r²SCAN": 90, "r²SCAN": 89}}, {"transition": "(0/-1)", "above_the_valence_band_eV": {"HSE06": 0.85, "DD-r²SCAN": 0.9, "r²SCAN": 0.69}, "growth_of_its_distance_from_the_valence_band_meV_per_GPa": {"HSE06": -5, "DD-r²SCAN": -5, "r²SCAN": -4}, "growth_of_its_distance_from_the_conduction_band_meV_per_GPa": {"HSE06": 94, "DD-r²SCAN": 93, "r²SCAN": 89}}], "agreement_of_the_methods": "Each of the defect's volumes and slopes has 3 methods. Of the 18 that aren't close to zero, they agree on every sign, and their range is a median 3% of the largest size. They agree on the order of the charges' volumes.", "series_in_HSE06": {"hydrostatic_pressure": {"volume_change_%": [-1.5, 0.0, 1.5], "pressure_GPa": [1.08, 0.0, -1.0], "band_gap_eV": [1.456, 1.364, 1.272], "charge_+1": {"change_in_formation_energy_meV": [-85, 0, 81], "the_same_at_the_conduction_band_meV": [7, 0, -11], "mean_distance_from_Pt_to_its_4_nearest_P_Å": [2.336, 2.345, 2.354]}, "charge_0": {"change_in_formation_energy_meV": [-88, 0, 84], "mean_distance_from_Pt_to_its_4_nearest_P_Å": [2.359, 2.369, 2.379]}, "charge_-1": {"change_in_formation_energy_meV": [-94, 0, 89], "mean_distance_from_Pt_to_its_4_nearest_P_Å": [2.361, 2.371, 2.38]}, "(+1/0)_above_the_valence_band_eV": [0.28, 0.283, 0.287], "(0/-1)_above_the_valence_band_eV": [0.84, 0.846, 0.851]}, "biaxial_strain_on_(0 0 1)_unless_another_is_named": {"strain_%": [-2.0, -1.0, 0.0, 1.0, 2.0], "stress_GPa": [-2.05, -0.99, 0.0, 0.94, 1.82], "volume_change_per_unit_strain": 0.93, "band_gap_eV": [1.398, 1.384, 1.364, 1.24, 1.119], "rise_of_the_valence_top_beyond_its_mean_slope_meV": [75, 36, 0, 66, 127], "what_spin–orbit_coupling_would_add_to_that_rise_meV": [-3, -2, 0, -21, -28], "charge_+1": {"plane": ["(0 0 1)", "(0 0 1)", null, "(0 1 0)", "(0 1 0)"], "change_in_formation_energy_meV": [-110, -52, 0, 50, 95], "the_same_at_the_conduction_band_meV": [-76, -33, 0, -74, -150], "mean_distance_from_Pt_to_its_4_nearest_P_Å": [2.334, 2.34, 2.345, 2.35, 2.355]}, "charge_0": {"change_in_formation_energy_meV": [-112, -55, 0, 52, 103], "mean_distance_from_Pt_to_its_4_nearest_P_Å": [2.357, 2.363, 2.369, 2.375, 2.382]}, "charge_-1": {"plane": ["(0 0 1)", "(0 0 1)", null, "(1 0 0)", "(1 0 0)"], "change_in_formation_energy_meV": [-279, -125, 0, -49, -93], "mean_distance_from_Pt_to_its_4_nearest_P_Å": [2.356, 2.364, 2.371, 2.377, 2.383]}, "(+1/0)_above_the_valence_band_eV": [0.281, 0.281, 0.283, 0.285, 0.291], "(0/-1)_above_the_valence_band_eV": [0.68, 0.776, 0.846, 0.746, 0.651]}, "uniaxial_stress_along_[1 1 0]_unless_another_is_named": {"strain_%": [-1.0, 0.0, 1.0], "stress_GPa": [-0.97, 0.0, 0.94], "volume_change_per_unit_strain": 0.46, "band_gap_eV": [1.339, 1.364, 1.302], "rise_of_the_valence_top_beyond_its_mean_slope_meV": [51, 0, 32], "what_spin–orbit_coupling_would_add_to_that_rise_meV": [-18, 0, -8], "charge_+1": {"direction": ["[1 1 0]", null, "[1 0 -1]"], "change_in_formation_energy_meV": [-4, 0, 25], "the_same_at_the_conduction_band_meV": [-29, 0, -38], "mean_distance_from_Pt_to_its_4_nearest_P_Å": [2.343, 2.345, 2.348]}, "charge_0": {"change_in_formation_energy_meV": [-27, 0, 26], "mean_distance_from_Pt_to_its_4_nearest_P_Å": [2.366, 2.369, 2.372]}, "charge_-1": {"direction": ["[0 1 1]", null, "[0 1 -1]"], "change_in_formation_energy_meV": [-94, 0, -56], "mean_distance_from_Pt_to_its_4_nearest_P_Å": [2.368, 2.371, 2.374]}, "(+1/0)_above_the_valence_band_eV": [0.261, 0.283, 0.285], "(0/-1)_above_the_valence_band_eV": [0.779, 0.846, 0.764]}}, "run_times": ["r²SCAN relaxation and search for lower states of the perfect supercell, in the DFT code (256 atoms): 238 s on 32 vCPUs (AMD EPYC).", "r²SCAN relaxation, in the DFT code, 4 runs (256 atoms): 369 to 1,170 s each on 32 vCPUs (AMD EPYC 9755).", "r²SCAN relaxation, in the DFT code, 2 runs (256 atoms): 373 to 566 s each on 16 vCPUs (AMD EPYC 9755, Intel Xeon 6975P-C).", "HSE06 relaxation and search for lower states of the perfect supercell, in the DFT code (256 atoms): 72 s on one H200.", "HSE06 relaxation, in the DFT code, 6 runs (256 atoms): 23 to 92 s each on one H100.", "HSE06 relaxation and search for lower states, in the DFT code, 3 runs (256 atoms): 82 to 99 s each on one H100.", "HSE06 relaxations and searches for lower states under strain of the perfect supercell, in the DFT code, 7 runs (256 atoms): 112 to 225 s each on one H200.", "HSE06 relaxations and searches for lower states under strain of the perfect supercell, in the DFT code (256 atoms): 220 s on one H100.", "HSE06 relaxations and searches for lower states under strain, in the DFT code, 3 runs (256 atoms): 568 to 685 s each on one H100.", "DD-r²SCAN relaxation and search for lower states of the perfect supercell, in the DFT code (256 atoms): 119 s on one H200.", "DD-r²SCAN relaxation and search for lower states, in the DFT code, 3 runs (256 atoms): 142 to 173 s each on one H100.", "r²SCAN relaxation and search for lower states, in the DFT code, 3 runs (256 atoms): 862 to 1,608 s each on 32 vCPUs (AMD EPYC 9755, AMD EPYC 9845)."]}